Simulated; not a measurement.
{"formula": "Ba5In4Te4Se7", "space_group": "Imm2", "property": "effective masses", "method": {"name": "r²SCAN+rVV10 without spin–orbit coupling or phonons, as the bare bands' conductivity masses, averaged over each edge's carriers at 300 K", "program": "The DFT code and BoltzTraP2 26.3.1", "known_error": "In our tests against HSE06 with spin–orbit coupling, r²SCAN's mean masses were 8% off for the electrons of 12 semiconductors and 13% off for the holes of nine, which were mostly too light."}, "notes": ["A carrier's mass is the harmonic mean over directions.", "The distance to the next band is the least at one k-point, among the states within 0.1 eV of the edge.", "Spin–orbit coupling on its heavy atoms can change the masses markedly.", "Coordinates of k are in the reciprocal axes of the conventional cell.", "The remaining notes are on the crystal's structure and ground state.", "The gap in r²SCAN+rVV10 is typically 20 to 30% too narrow, by our tests."], "values": {"electron_mass_mₑ": 0.24, "electron_masses_by_direction_mₑ": {"along a": 0.14, "along b": 0.35, "along c": 0.38}, "electron_density_of_states_mass_mₑ": 0.25, "effective_density_of_conduction_states_at_300_K_per_cm3": 3.1e+18, "conduction_bottom_at": "Γ", "distance_to_the_next_conduction_band_eV": 0.16, "hole_mass_mₑ": 1.1, "hole_masses_by_direction_mₑ": {"along c": 0.43, "along a": 2.0, "along b": 17}, "hole_density_of_states_mass_mₑ": 1.5, "effective_density_of_valence_states_at_300_K_per_cm3": 4.6e+19, "valence_top_at": "zone-boundary point k = (0, 1, 0)", "distance_to_the_next_valence_band_eV": 0.08}, "structure": {"cell": {"a": 4.471, "b": 39.996, "c": 7.602}, "sites": [["Ba", "2a", 0, 0, 0], ["Ba", "4d", 0, 0.1145, 0.1456], ["Ba", "4d", 0, 0.1877, 0.6453], ["In", "4d", 0, 0.3005, 0.6178], ["In", "4d", 0, 0.444, 0.0077], ["Te", "4d", 0, 0.0907, 0.6391], ["Te", "4d", 0, 0.2409, 0.0494], ["Se", "2b", 0, 0.5, 0.1811], ["Se", "4d", 0, 0.3405, 0.8785], ["Se", "4d", 0, 0.3476, 0.3851], ["Se", "4d", 0, 0.4468, 0.6667]], "relaxed_in": "r²SCAN+rVV10", "starting_structure": "a guess, made by putting other elements into another crystal's structure, and relaxing or resizing it with learned potentials"}, "ground_state": {"method": "r²SCAN+rVV10", "program": "dft", "energy_above_hull_meV_per_atom": 1, "magnetic_order": "none"}, "notes_on_the_results": {"notes": ["The valence band comes within 0.02 eV of its top at Γ too."]}, "run_times": {"this_property": ["r²SCAN+rVV10 single point with band energies, 6 runs (20 atoms, 15 k-points): from 20 s (bands at 24 k-points) to 1.9 min (bands at 320 k-points) on 16 vCPUs (AMD EPYC), summing to 7.0 min.", "BoltzTraP2, band interpolation and Boltzmann transport (20 atoms, 8 bands, 315 irreducible k-points): 7 s on 4 vCPUs (AMD EPYC).", "Together these used 1.9 vCPU-hours."]}}